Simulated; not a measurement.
{"series": "Au clusters on Ru(0001), with a quarter layer of O in hcp hollows (2×2)", "what_changes": "the number of atoms", "about": "These values are gathered from the members' own records, and the series may have further members that aren't given here. A pair of members is compared in the methods that have both. The methods disagree on it if two put it in opposite orders, each by more than any stated margin, and it's otherwise too close to tell if one is within that margin. Signs are counted likewise. A percentage is null where the mean size is within the margin. Agreement between methods doesn't show that they're right.", "quantities": [{"quantity": "heaped less flat, for the whole cluster (positive if flat is lower), in eV", "methods_and_checks": ["Slab DFT in our DFT code, on the lowest flat and heaped clusters that a search with learned potentials and DFT found. Each semilocal method relaxed those, and any hybrid's or VASP's values are single points. A positive binding is a gain. One that breaks or much stretches a bond of the slab counts as reacted, and is used only where no other was found, or where most clusters react. A cluster is heaped if an atom sits on top of others, or stands over 1.2 Å above one and clearly further from the slab, so an upright one counts. Any other is called flat, and can be tilted, puckered or even three-dimensional. Either may be a saddle. This method missed our own marks against measurements. In r²SCAN+rVV10, dimers' binding on metals had a median error of 47% (0.09 eV; always guessing the measured median gives 34%), too strong in 6 of 14, with the right sign in 10 of 11 changes over 0.1 eV. Lone atoms' binding, nearly all on metals, had a median error of 26% (0.53 eV; always guessing the measured median gives 15%), too strong in 21 of 26, with the right sign in 48 of 62 changes over 0.1 eV. Whether the flat cluster of six is the lower gave the observed wetting in 50 of 59 pairs, and wrongly said 'wets' in 9 and 'does not wet' in 0, while guessing that metals alone are wetted gets 50. No nitride, silica or passivated face was among these. The search can miss a form's lowest cluster, and the slab, its mesh or a sheet's cell can be too small. A search of twice the effort from another seed, on 25 random pairs whose surface mostly stays intact, ended over 0.1 eV lower for 8 of 129 structures and as much higher for 1 (by at most 1.2 eV, or 11% of that one's binding against free atoms). It found 6 forms that the first hadn't, and missed 3. With a denser mesh (and a metal one layer thicker) or a wider sheet, the binding per atom of 12 clusters of four against free atoms moved by at most 0.09 eV (2%). Heaped less flat moved by at most 0.11 eV (10% of its mean size), but for one case whose new search missed the lowest heap, by 2.0 eV."], "members": [{"member": "2 atoms", "note": "Its own record lists doubts.", "r²SCAN+rVV10": 1.27, "RPBE": 0.48, "PBEsol": 1.19}, {"member": "3 atoms", "note": "Its own record lists doubts.", "r²SCAN+rVV10": 0.55, "RPBE": 0.14, "PBEsol": 0.5}, {"member": "4 atoms", "note": "Its own record lists doubts.", "r²SCAN+rVV10": 0.29, "RPBE": 0.07, "PBEsol": 0.21}, {"member": "5 atoms", "note": "Its own record lists doubts.", "r²SCAN+rVV10": 0.32, "RPBE": -0.14, "PBEsol": 0.26}, {"member": "6 atoms", "note": "Its own record lists doubts.", "r²SCAN+rVV10": 0.34, "RPBE": -0.09, "PBEsol": 0.21}], "agreement": {"margin": 0.05, "all methods": {"on_each_member's_sign": {"agree": 3, "disagree": 2}, "on_each_pair's_order": {"agree": 7, "disagree": 0, "too_close_to_tell": 3}}, "RPBE against r²SCAN+rVV10": {"on_each_member's_sign": {"agree": 3, "disagree": 2}, "on_each_pair's_order": {"agree": 7, "disagree": 0, "too_close_to_tell": 3}, "mean_difference": -0.462, "mean_absolute_difference_as_percent_of_the_mean_size": 83.4, "mean_absolute_difference_in_changes_between_members_as_percent_of_their_mean_size": 54.3}, "PBEsol against r²SCAN+rVV10": {"on_each_member's_sign": {"agree": 5, "disagree": 0}, "on_each_pair's_order": {"agree": 7, "disagree": 0, "too_close_to_tell": 3}, "mean_difference": -0.08, "mean_absolute_difference_as_percent_of_the_mean_size": 14.4, "mean_absolute_difference_in_changes_between_members_as_percent_of_their_mean_size": 8.2}}}, {"quantity": "binding of the last atom, against a lone adatom, in eV", "methods_and_checks": ["Slab DFT in our DFT code, on the lowest flat and heaped clusters that a search with learned potentials and DFT found. Each semilocal method relaxed those, and any hybrid's or VASP's values are single points. A positive binding is a gain. One that breaks or much stretches a bond of the slab counts as reacted, and is used only where no other was found, or where most clusters react. A cluster is heaped if an atom sits on top of others, or stands over 1.2 Å above one and clearly further from the slab, so an upright one counts. Any other is called flat, and can be tilted, puckered or even three-dimensional. Either may be a saddle. This method missed our own marks against measurements. In r²SCAN+rVV10, dimers' binding on metals had a median error of 47% (0.09 eV; always guessing the measured median gives 34%), too strong in 6 of 14, with the right sign in 10 of 11 changes over 0.1 eV. Lone atoms' binding, nearly all on metals, had a median error of 26% (0.53 eV; always guessing the measured median gives 15%), too strong in 21 of 26, with the right sign in 48 of 62 changes over 0.1 eV. Whether the flat cluster of six is the lower gave the observed wetting in 50 of 59 pairs, and wrongly said 'wets' in 9 and 'does not wet' in 0, while guessing that metals alone are wetted gets 50. No nitride, silica or passivated face was among these. The search can miss a form's lowest cluster, and the slab, its mesh or a sheet's cell can be too small. A search of twice the effort from another seed, on 25 random pairs whose surface mostly stays intact, ended over 0.1 eV lower for 8 of 129 structures and as much higher for 1 (by at most 1.2 eV, or 11% of that one's binding against free atoms). It found 6 forms that the first hadn't, and missed 3. With a denser mesh (and a metal one layer thicker) or a wider sheet, the binding per atom of 12 clusters of four against free atoms moved by at most 0.09 eV (2%). Heaped less flat moved by at most 0.11 eV (10% of its mean size), but for one case whose new search missed the lowest heap, by 2.0 eV."], "members": [{"member": "2 atoms", "note": "Its own record lists doubts.", "r²SCAN+rVV10": 0.15, "RPBE": -0.03, "PBEsol": 0.17}, {"member": "3 atoms", "note": "Its own record lists doubts.", "r²SCAN+rVV10": 0.31, "RPBE": 0.23, "PBEsol": 0.27}, {"member": "4 atoms", "note": "Its own record lists doubts.", "r²SCAN+rVV10": 0.33, "RPBE": 0.14, "PBEsol": 0.29}, {"member": "5 atoms", "note": "Its own record lists doubts.", "r²SCAN+rVV10": 0.22, "RPBE": -0.05, "PBEsol": 0.32}, {"member": "6 atoms", "note": "Its own record lists doubts.", "r²SCAN+rVV10": 0.34, "RPBE": 0.05, "PBEsol": 0.27}], "agreement": {"margin": 0.05, "all methods": {"on_each_member's_sign": {"agree": 2, "disagree": 0, "too_close_to_tell": 3}, "on_each_pair's_order": {"agree": 3, "disagree": 0, "too_close_to_tell": 7}}, "RPBE against r²SCAN+rVV10": {"on_each_member's_sign": {"agree": 2, "disagree": 0, "too_close_to_tell": 3}, "on_each_pair's_order": {"agree": 6, "disagree": 0, "too_close_to_tell": 4}, "mean_difference": -0.202, "mean_absolute_difference_as_percent_of_the_mean_size": 74.8, "mean_absolute_difference_in_changes_between_members_as_percent_of_their_mean_size": 104.1}, "PBEsol against r²SCAN+rVV10": {"on_each_member's_sign": {"agree": 5, "disagree": 0}, "on_each_pair's_order": {"agree": 4, "disagree": 0, "too_close_to_tell": 6}, "mean_difference": -0.006, "mean_absolute_difference_as_percent_of_the_mean_size": 20.0, "mean_absolute_difference_in_changes_between_members_as_percent_of_their_mean_size": 81.6}}}, {"quantity": "energy per atom over the bulk metal, in eV", "methods_and_checks": ["Slab DFT in our DFT code, on the lowest flat and heaped clusters that a search with learned potentials and DFT found. Each semilocal method relaxed those, and any hybrid's or VASP's values are single points. A positive binding is a gain. One that breaks or much stretches a bond of the slab counts as reacted, and is used only where no other was found, or where most clusters react. A cluster is heaped if an atom sits on top of others, or stands over 1.2 Å above one and clearly further from the slab, so an upright one counts. Any other is called flat, and can be tilted, puckered or even three-dimensional. Either may be a saddle. This method missed our own marks against measurements. In r²SCAN+rVV10, dimers' binding on metals had a median error of 47% (0.09 eV; always guessing the measured median gives 34%), too strong in 6 of 14, with the right sign in 10 of 11 changes over 0.1 eV. Lone atoms' binding, nearly all on metals, had a median error of 26% (0.53 eV; always guessing the measured median gives 15%), too strong in 21 of 26, with the right sign in 48 of 62 changes over 0.1 eV. Whether the flat cluster of six is the lower gave the observed wetting in 50 of 59 pairs, and wrongly said 'wets' in 9 and 'does not wet' in 0, while guessing that metals alone are wetted gets 50. No nitride, silica or passivated face was among these. The search can miss a form's lowest cluster, and the slab, its mesh or a sheet's cell can be too small. A search of twice the effort from another seed, on 25 random pairs whose surface mostly stays intact, ended over 0.1 eV lower for 8 of 129 structures and as much higher for 1 (by at most 1.2 eV, or 11% of that one's binding against free atoms). It found 6 forms that the first hadn't, and missed 3. With a denser mesh (and a metal one layer thicker) or a wider sheet, the binding per atom of 12 clusters of four against free atoms moved by at most 0.09 eV (2%). Heaped less flat moved by at most 0.11 eV (10% of its mean size), but for one case whose new search missed the lowest heap, by 2.0 eV."], "members": [{"member": "2 atoms", "note": "Its own record lists doubts.", "r²SCAN+rVV10": 0.53, "RPBE": 0.33, "PBEsol": 0.51}, {"member": "3 atoms", "note": "Its own record lists doubts.", "r²SCAN+rVV10": 0.45, "RPBE": 0.25, "PBEsol": 0.45}, {"member": "4 atoms", "note": "Its own record lists doubts.", "r²SCAN+rVV10": 0.41, "RPBE": 0.23, "PBEsol": 0.41}, {"member": "5 atoms", "note": "Its own record lists doubts.", "r²SCAN+rVV10": 0.4, "RPBE": 0.26, "PBEsol": 0.39}, {"member": "6 atoms", "note": "Its own record lists doubts.", "r²SCAN+rVV10": 0.38, "RPBE": 0.26, "PBEsol": 0.38}], "agreement": {"margin": 0.04, "all methods": {"on_each_member's_sign": {"agree": 5, "disagree": 0}, "on_each_pair's_order": {"agree": 4, "disagree": 0, "too_close_to_tell": 6}}, "RPBE against r²SCAN+rVV10": {"on_each_member's_sign": {"agree": 5, "disagree": 0}, "on_each_pair's_order": {"agree": 4, "disagree": 0, "too_close_to_tell": 6}, "mean_difference": -0.168, "mean_absolute_difference_as_percent_of_the_mean_size": 38.7, "mean_absolute_difference_in_changes_between_members_as_percent_of_their_mean_size": 62.9}, "PBEsol against r²SCAN+rVV10": {"on_each_member's_sign": {"agree": 5, "disagree": 0}, "on_each_pair's_order": {"agree": 6, "disagree": 0, "too_close_to_tell": 4}, "mean_difference": -0.006, "mean_absolute_difference_as_percent_of_the_mean_size": 1.4, "mean_absolute_difference_in_changes_between_members_as_percent_of_their_mean_size": 14.3}}}]}